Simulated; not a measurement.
{"material": "I-42d ZnGeAs₂(101) on P6₃mc BeO(10-10)", "family": "junctions of semiconductors and insulators", "design": {"substrate": "BeO", "film": "ZnGeAs2", "fit": 1}, "method": "One abrupt interface between two stoichiometric slabs in vacuum, at 0 K, with the film strained to the substrate. Indices are on the axes of each space group's standard setting. Each crystal was relaxed beforehand in r²SCAN+rVV10 in VASP. The learned potential PET-MAD ranked its faces and endings, and with D3 chose the arrangement, and but for magnetic metals and some other magnets set the film's thinning and inner displacements and each slab's far face, which DFT holds as they are. r²SCAN+rVV10 in our DFT code (PAW, 480 eV, dipole correction) relaxed up to 6 Å on each side of the interface, and the same atoms of each slab alone, for up to three pairs of endings. The values are those of the pair with the highest work of separation less the cost of its two cuts, which is the potential's less what the bare slabs gain in DFT. Band edges are those of the unstrained bulk crystals in HSE06, plus any spin–orbit shift from r²SCAN in VASP, lined up by the atoms' potentials in each slab's middle, and followed to the interface along any field there.", "check_against_measurements": {"summary": "The valence offsets were compared with published measurements on 103 pairs, whatever face was measured, and the conduction offsets on 40, many of them derived from measured gaps. They were 0.91 and 0.93 eV off (root mean square). Half of the valence offsets were within 0.38 eV, but 19 missed by over 1 eV, and the worst by 3.9 eV. Sorted afterwards, those with a face that is said to be made neutral by a partly filled plane, or with a warning of a field, did no better than predicting no change, and those with a gap of over 6 eV were about 1.2 eV off. The work and the dipole are unchecked. About a fifth of the library was added after this comparison: most of its magnets, ordered alloys and semimetals, every crystal of over 24 atoms, and those with Pr, Nd or a noble gas.", "properties": {"valence offset": {"bar": "missed, with a mean error in a change of 0.92 eV, against a bar of 0.35 and 1.76 for predicting no change", "least_change_taken_as_resolved": "0.95 eV"}, "conduction offset": {"bar": "missed, with a mean error in a change of 0.70 eV, against a bar of 0.35 and 1.42 for predicting no change", "least_change_taken_as_resolved": "0.95 eV"}}}, "known_limit": "Our DFT code often warns that a k-mesh, which is shifted off Γ, lacks the crystal's symmetry. For 107 bulk crystals with that warning, the HSE06 gaps were within 0.1 eV of VASP's. Its effect on the slabs is untested.", "warnings": ["Nothing tests how far the two crystals would react in time, or whether this interface could be grown. Other faces, endings or oxygen contents can give very different values."], "caution": "Some of these results are doubtful; see the notes after them.", "substrate": {"formula": "BeO", "space_group": "P6_3mc", "lattice_lengths_A": [2.689, 2.689, 4.366], "face": "(10-10)", "cells_in_the_ending": 1, "outer_planes_before_relaxing": "BeO, BeO at 0.8 Å, BeO at 2.3 Å", "on_the_relaxed_bare_face": "each element's outermost atom lies at a depth of 0.0 Å for O and 0.2 Å for Be", "hse06_gap_eV": 9.59, "r2scan_rvv10_gap_without_spin_orbit_coupling_eV": 8.51, "spin_orbit_coupling_included": false, "bare_ionisation_energy_eV": 8.48, "bare_electron_affinity_eV": -1.11}, "film": {"formula": "ZnGeAs2", "space_group": "I-42d", "lattice_lengths_A": [5.655, 5.655, 11.166], "face": "(101)", "cells_in_the_ending": 2, "outer_planes_before_relaxing": "Zn, As at 0.6 Å, Zn at 1.3 Å, As₂ at 1.9 Å", "on_the_relaxed_bare_face": "each element's outermost atom lies at a depth of 0.0 Å for As, 0.5 Å for Zn and 2.1 Å for Ge", "note": "The lattice lengths are the unstrained crystal's, and the bare levels the strained film's.", "hse06_gap_eV": 1.02, "r2scan_rvv10_gap_without_spin_orbit_coupling_eV": 0.65, "spin_orbit_coupling_included": true, "bare_ionisation_energy_eV": 4.96, "bare_electron_affinity_eV": 3.94}, "fit": "2 cells of ZnGeAs₂(101) on 6 of BeO(10-10), with [010] along [1-210], in 70.4 Å² and 248 atoms; the film is strained by +4.7% and −4.9% in the plane and +0.8% along its normal", "values": {"valence_offset_eV": 3.98, "conduction_offset_eV": -4.59, "work_of_separation_J_per_m2": 0.45, "shortest_distance_across_A": 2.04, "interface_dipole_eV": 0.46, "alignment": "straddling (type I), with the lower conduction edge in ZnGeAs₂ and the higher valence edge in ZnGeAs₂"}, "standard_errors": {}, "definitions": {"valence_offset_eV": "The film's valence edge less the substrate's.", "conduction_offset_eV": "The film's conduction edge less the substrate's.", "work_of_separation_J_per_m2": "The energy to part the interface into two relaxed slabs, with the film still strained.", "shortest_distance_across_A": "The shortest distance between an atom of the substrate and one of the film.", "interface_dipole_eV": "How far joining raises the film's levels against the substrate's, from where a common vacuum level puts them."}, "search": ["the learned potential PET-MAD, with D3's dispersion, relaxed 32 placings, and has a work of separation of 0.53 J/m² for this one", "BeO ends, before relaxing and in one cell of its face, in BeO, BeO at 0.8 Å, BeO at 2.3 Å", "ZnGeAs₂(101) is made neutral by a partly filled outer plane, and ends, before relaxing and in 2 cells of its face, in Zn, As at 0.6 Å, Zn at 1.3 Å, As₂ at 1.9 Å"], "other_endings": [], "bonding": "shortest distance across 2.04 Å (Zn–O, the film's atom first); contacts within 1.17 times their covalent radii and 0.7 Å of both atoms' shortest: Zn–O 1.4 per nm² at 2.04 Å, As–Be 1.4 per nm² at 2.31 Å", "structure": {"cell_A": [[5.377, 0.0, 0.0], [0.0, 13.099, 0.0], [0.0, 0.0, 56.0]], "symbols": "Be O Be O Be O Be O Be O Be O Be O Be O Be O Be O Be O Be O Be O Be O Be O Be O Be O Be O Be O Be O Be O Be O Be O Be O Be O Be O Be O Be O Be O Be O Be O Be O Be O Be O Be O Be O Be O Be O Be O Be O Be O Be O Be O Be O Be O Be O Be O Be O Be O Be O Be O Be O Be O Be O Be O Be O Be O Be O Be O Be O Be O Be O Be O Be O Be O Be O Be O Be O Be O Be O Be O Be O Be O Be O Be O Be O Be O Be O Be O Be O Be O Be O Be O Be O Zn As Zn As As Ge Ge As As Ge Ge As As Zn Zn As As Zn Zn As As Ge Ge As As Ge Ge As As Zn Zn As As Zn Zn As As Ge Ge As As Ge Ge As As Zn Zn As As Zn Zn As As Ge Ge As As Ge Ge As As Zn Zn As As Zn Zn As As Ge Ge As As Ge Ge As As Zn As Zn", "substrate_atoms": 168, "positions_from_the_learned_potential_A": [[2.69, 4.23, 7.22], [2.69, 2.74, 6.99], [1.34, 2.2, 7.63], [1.34, 0.54, 7.69], [1.34, 4.35, 9.32], [1.34, 2.72, 9.29], [2.69, 2.19, 10.04], [2.69, 0.54, 10.04], [2.69, 4.37, 11.6], [2.69, 2.72, 11.6], [1.34, 2.18, 12.38], [1.34, 0.53, 12.38], [1.34, 4.37, 13.93], [1.34, 2.72, 13.93], [2.69, 2.18, 14.7], [2.69, 0.53, 14.7], [2.69, 4.37, 16.26], [2.69, 2.72, 16.26], [1.34, 2.18, 17.03], [1.34, 0.53, 17.03], [1.34, 4.37, 18.59], [1.34, 2.72, 18.6], [0.0, 2.17, 19.32], [0.0, 0.54, 19.35], [2.72, 4.38, 20.98], [2.69, 2.73, 20.95], [1.35, 2.04, 21.42], [1.35, 0.56, 21.65], [2.69, 8.59, 7.22], [2.69, 7.11, 6.99], [1.34, 6.56, 7.63], [1.34, 4.9, 7.69], [1.34, 8.72, 9.32], [1.34, 7.09, 9.29], [2.69, 6.56, 10.04], [2.69, 4.9, 10.04], [2.69, 8.73, 11.6], [2.69, 7.08, 11.6], [1.34, 6.55, 12.38], [1.34, 4.9, 12.38], [1.34, 8.73, 13.93], [1.34, 7.08, 13.93], [2.69, 6.55, 14.7], [2.69, 4.9, 14.7], [2.69, 8.73, 16.26], [2.69, 7.08, 16.26], [1.34, 6.55, 17.03], [1.34, 4.9, 17.03], [1.34, 8.73, 18.57], [1.33, 7.08, 18.59], [5.37, 6.53, 19.33], [0.02, 4.9, 19.38], [2.72, 8.73, 20.89], [2.67, 7.09, 20.85], [1.35, 6.44, 21.4], [1.36, 4.94, 21.77], [2.69, 12.96, 7.22], [2.69, 11.48, 6.99], [1.34, 10.93, 7.63], [1.34, 9.27, 7.69], [1.34, 13.08, 9.32], [1.34, 11.45, 9.29], [2.69, 10.93, 10.04], [2.69, 9.27, 10.04], [2.69, 13.1, 11.6], [2.69, 11.45, 11.6], [1.34, 10.92, 12.38], [1.34, 9.27, 12.38], [1.34, 13.1, 13.93], [1.34, 11.45, 13.93], [2.69, 10.92, 14.7], [2.69, 9.27, 14.7], [2.69, 13.1, 16.26], [2.69, 11.45, 16.26], [1.34, 10.92, 17.03], [1.34, 9.27, 17.03], [1.34, 0.02, 18.58], [1.34, 11.46, 18.59], [5.38, 10.91, 19.29], [0.01, 9.27, 19.35], [2.69, 0.03, 20.99], [2.69, 11.46, 20.93], [1.34, 10.83, 21.38], [1.35, 9.31, 21.63], [5.38, 4.23, 7.22], [5.38, 2.74, 6.99], [4.03, 2.2, 7.63], [4.03, 0.54, 7.69], [4.03, 4.35, 9.32], [4.03, 2.72, 9.29], [5.38, 2.19, 10.04], [5.38, 0.54, 10.04], [5.38, 4.37, 11.6], [5.38, 2.72, 11.6], [4.03, 2.18, 12.38], [4.03, 0.53, 12.38], [4.03, 4.37, 13.93], [4.03, 2.72, 13.93], [5.38, 2.18, 14.7], [5.38, 0.53, 14.7], [5.38, 4.37, 16.26], [5.38, 2.72, 16.26], [4.03, 2.18, 17.03], [4.03, 0.53, 17.03], [4.04, 4.38, 18.6], [4.04, 2.72, 18.6], [2.69, 2.17, 19.31], [2.69, 0.54, 19.35], [5.36, 4.38, 21.01], [0.01, 2.73, 20.97], [4.03, 2.06, 21.47], [4.03, 0.56, 21.64], [5.38, 8.59, 7.22], [5.38, 7.11, 6.99], [4.03, 6.56, 7.63], [4.03, 4.9, 7.69], [4.03, 8.72, 9.32], [4.03, 7.09, 9.29], [5.38, 6.56, 10.04], [5.38, 4.9, 10.04], [5.38, 8.73, 11.6], [5.38, 7.08, 11.6], [4.03, 6.55, 12.38], [4.03, 4.9, 12.38], [4.03, 8.73, 13.93], [4.03, 7.08, 13.93], [5.38, 6.55, 14.7], [5.38, 4.9, 14.7], [5.38, 8.73, 16.26], [5.38, 7.08, 16.26], [4.03, 6.55, 17.03], [4.03, 4.9, 17.03], [4.03, 8.73, 18.57], [4.04, 7.09, 18.59], [2.69, 6.53, 19.3], [2.68, 4.9, 19.37], [5.35, 8.74, 20.94], [5.37, 7.09, 20.96], [4.0, 6.47, 21.64], [4.04, 4.92, 21.63], [5.38, 12.96, 7.22], [5.38, 11.48, 6.99], [4.03, 10.93, 7.63], [4.03, 9.27, 7.69], [4.03, 13.08, 9.32], [4.03, 11.45, 9.29], [5.38, 10.93, 10.04], [5.38, 9.27, 10.04], [5.38, 13.1, 11.6], [5.38, 11.45, 11.6], [4.03, 10.92, 12.38], [4.03, 9.27, 12.38], [4.03, 13.1, 13.93], [4.03, 11.45, 13.93], [5.38, 10.92, 14.7], [5.38, 9.27, 14.7], [5.38, 13.1, 16.26], [5.38, 11.45, 16.26], [4.03, 10.92, 17.03], [4.03, 9.27, 17.03], [4.03, 0.02, 18.59], [4.04, 11.46, 18.59], [2.69, 10.91, 19.29], [2.68, 9.28, 19.33], [5.37, 0.03, 21.0], [5.38, 11.46, 20.93], [4.03, 10.8, 21.4], [4.03, 9.31, 21.59], [4.26, 12.23, 48.52], [0.55, 0.64, 49.01], [4.66, 2.33, 47.8], [2.67, 10.8, 47.58], [0.38, 4.53, 47.65], [1.51, 12.89, 46.92], [4.52, 6.22, 46.45], [0.24, 8.33, 46.58], [2.9, 1.73, 46.24], [4.18, 10.2, 45.71], [1.55, 3.67, 45.67], [0.15, 12.17, 45.01], [2.78, 5.67, 44.94], [4.24, 1.04, 44.35], [1.42, 7.69, 44.46], [2.82, 9.58, 43.76], [0.15, 3.03, 43.75], [1.52, 11.54, 43.12], [4.21, 4.99, 43.12], [2.84, 0.41, 42.46], [0.15, 6.95, 42.46], [1.52, 2.38, 41.84], [4.21, 8.93, 41.84], [0.18, 10.9, 41.2], [2.86, 4.35, 41.2], [4.21, 12.86, 40.57], [1.52, 6.31, 40.57], [0.15, 1.74, 39.94], [2.84, 8.29, 39.94], [4.21, 3.71, 39.29], [1.52, 10.26, 39.29], [2.83, 12.24, 38.66], [0.14, 5.69, 38.66], [1.52, 1.12, 38.04], [4.21, 7.66, 38.04], [2.84, 3.08, 37.38], [0.15, 9.63, 37.38], [1.52, 5.06, 36.76], [4.21, 11.61, 36.76], [0.18, 0.47, 36.12], [2.86, 7.02, 36.12], [4.21, 2.44, 35.48], [1.52, 8.99, 35.48], [0.15, 4.42, 34.86], [2.84, 10.97, 34.86], [4.21, 6.38, 34.21], [1.52, 12.93, 34.21], [2.83, 1.81, 33.58], [0.14, 8.36, 33.58], [1.52, 3.79, 32.95], [4.21, 10.34, 32.95], [2.84, 5.75, 32.3], [0.15, 12.3, 32.3], [1.52, 7.73, 31.68], [4.21, 1.18, 31.68], [0.18, 3.15, 31.04], [2.86, 9.7, 31.04], [4.21, 5.11, 30.4], [1.52, 11.66, 30.4], [0.15, 7.09, 29.77], [2.84, 0.54, 29.77], [4.23, 9.08, 29.15], [1.52, 2.5, 29.14], [2.85, 4.45, 28.48], [0.14, 11.05, 28.5], [1.52, 6.39, 27.86], [4.14, 12.95, 27.77], [2.82, 8.4, 27.36], [0.1, 1.87, 27.26], [1.53, 10.4, 26.6], [4.21, 3.86, 26.5], [0.3, 5.71, 25.88], [2.95, 12.25, 25.67], [4.28, 7.73, 25.55], [1.82, 1.26, 25.74], [5.29, 9.86, 24.88], [3.04, 2.96, 24.53], [1.75, 4.99, 23.91], [3.08, 7.01, 23.68], [1.52, 8.76, 23.55]], "relaxed_positions_A": [[2.69, 4.23, 7.22], [2.69, 2.74, 6.99], [1.34, 2.2, 7.63], [1.34, 0.54, 7.69], [1.34, 4.35, 9.32], [1.34, 2.72, 9.29], [2.69, 2.19, 10.04], [2.69, 0.54, 10.04], [2.69, 4.37, 11.6], [2.69, 2.72, 11.6], [1.34, 2.18, 12.38], [1.34, 0.53, 12.38], [1.34, 4.37, 13.93], [1.34, 2.72, 13.93], [2.69, 2.18, 14.7], [2.69, 0.53, 14.7], [2.69, 4.37, 16.26], [2.69, 2.72, 16.26], [1.34, 2.18, 17.03], [1.34, 0.53, 17.03], [1.34, 4.37, 18.6], [1.34, 2.71, 18.59], [-0.0, 2.17, 19.34], [0.0, 0.54, 19.36], [2.71, 4.38, 21.01], [2.69, 2.72, 20.96], [1.35, 2.05, 21.46], [1.34, 0.56, 21.66], [2.69, 8.59, 7.22], [2.69, 7.11, 6.99], [1.34, 6.56, 7.63], [1.34, 4.9, 7.69], [1.34, 8.72, 9.32], [1.34, 7.09, 9.29], [2.69, 6.56, 10.04], [2.69, 4.9, 10.04], [2.69, 8.73, 11.6], [2.69, 7.08, 11.6], [1.34, 6.55, 12.38], [1.34, 4.9, 12.38], [1.34, 8.73, 13.93], [1.34, 7.08, 13.93], [2.69, 6.55, 14.7], [2.69, 4.9, 14.7], [2.69, 8.73, 16.26], [2.69, 7.08, 16.26], [1.34, 6.55, 17.03], [1.34, 4.9, 17.03], [1.34, 8.73, 18.58], [1.34, 7.08, 18.58], [5.37, 6.53, 19.35], [0.01, 4.9, 19.37], [2.72, 8.72, 20.92], [2.67, 7.08, 20.85], [1.35, 6.43, 21.44], [1.35, 4.93, 21.73], [2.69, 12.96, 7.22], [2.69, 11.48, 6.99], [1.34, 10.93, 7.63], [1.34, 9.27, 7.69], [1.34, 13.08, 9.32], [1.34, 11.45, 9.29], [2.69, 10.93, 10.04], [2.69, 9.27, 10.04], [2.69, 13.1, 11.6], [2.69, 11.45, 11.6], [1.34, 10.92, 12.38], [1.34, 9.27, 12.38], [1.34, 13.1, 13.93], [1.34, 11.45, 13.93], [2.69, 10.92, 14.7], [2.69, 9.27, 14.7], [2.69, 13.1, 16.26], [2.69, 11.45, 16.26], [1.34, 10.92, 17.03], [1.34, 9.27, 17.03], [1.34, 0.02, 18.6], [1.34, 11.45, 18.59], [5.38, 10.91, 19.31], [0.01, 9.27, 19.35], [2.69, 0.03, 21.02], [2.69, 11.46, 20.95], [1.34, 10.82, 21.42], [1.35, 9.3, 21.64], [5.38, 4.23, 7.22], [5.38, 2.74, 6.99], [4.03, 2.2, 7.63], [4.03, 0.54, 7.69], [4.03, 4.35, 9.32], [4.03, 2.72, 9.29], [5.38, 2.19, 10.04], [5.38, 0.54, 10.04], [5.38, 4.37, 11.6], [5.38, 2.72, 11.6], [4.03, 2.18, 12.38], [4.03, 0.53, 12.38], [4.03, 4.37, 13.93], [4.03, 2.72, 13.93], [5.38, 2.18, 14.7], [5.38, 0.53, 14.7], [5.38, 4.37, 16.26], [5.38, 2.72, 16.26], [4.03, 2.18, 17.03], [4.03, 0.53, 17.03], [4.04, 4.38, 18.61], [4.03, 2.72, 18.6], [2.69, 2.17, 19.34], [2.69, 0.54, 19.35], [5.37, 4.38, 21.02], [0.0, 2.72, 20.97], [4.03, 2.06, 21.51], [4.03, 0.56, 21.65], [5.38, 8.59, 7.22], [5.38, 7.11, 6.99], [4.03, 6.56, 7.63], [4.03, 4.9, 7.69], [4.03, 8.72, 9.32], [4.03, 7.09, 9.29], [5.38, 6.56, 10.04], [5.38, 4.9, 10.04], [5.38, 8.73, 11.6], [5.38, 7.08, 11.6], [4.03, 6.55, 12.38], [4.03, 4.9, 12.38], [4.03, 8.73, 13.93], [4.03, 7.08, 13.93], [5.38, 6.55, 14.7], [5.38, 4.9, 14.7], [5.38, 8.73, 16.26], [5.38, 7.08, 16.26], [4.03, 6.55, 17.03], [4.03, 4.9, 17.03], [4.04, 8.73, 18.58], [4.04, 7.08, 18.58], [2.69, 6.53, 19.32], [2.68, 4.89, 19.35], [5.35, 8.73, 20.96], [5.38, 7.09, 20.96], [4.01, 6.46, 21.65], [4.04, 4.91, 21.62], [5.38, 12.96, 7.22], [5.38, 11.48, 6.99], [4.03, 10.93, 7.63], [4.03, 9.27, 7.69], [4.03, 13.08, 9.32], [4.03, 11.45, 9.29], [5.38, 10.93, 10.04], [5.38, 9.27, 10.04], [5.38, 13.1, 11.6], [5.38, 11.45, 11.6], [4.03, 10.92, 12.38], [4.03, 9.27, 12.38], [4.03, 13.1, 13.93], [4.03, 11.45, 13.93], [5.38, 10.92, 14.7], [5.38, 9.27, 14.7], [5.38, 13.1, 16.26], [5.38, 11.45, 16.26], [4.03, 10.92, 17.03], [4.03, 9.27, 17.03], [4.03, 0.02, 18.6], [4.03, 11.45, 18.59], [2.69, 10.91, 19.31], [2.68, 9.28, 19.34], [5.37, 0.03, 21.02], [5.38, 11.46, 20.94], [4.03, 10.8, 21.44], [4.03, 9.31, 21.59], [4.26, 12.21, 48.57], [0.55, 0.62, 49.06], [4.66, 2.32, 47.85], [2.67, 10.79, 47.63], [0.38, 4.51, 47.7], [1.51, 12.87, 46.97], [4.52, 6.21, 46.5], [0.24, 8.32, 46.63], [2.91, 1.71, 46.29], [4.18, 10.18, 45.76], [1.55, 3.66, 45.72], [0.15, 12.16, 45.06], [2.78, 5.66, 44.99], [4.24, 1.02, 44.4], [1.43, 7.67, 44.51], [2.82, 9.56, 43.81], [0.15, 3.02, 43.8], [1.52, 11.53, 43.17], [4.21, 4.98, 43.17], [2.84, 0.39, 42.51], [0.15, 6.94, 42.51], [1.52, 2.37, 41.89], [4.21, 8.92, 41.89], [0.18, 10.88, 41.25], [2.87, 4.33, 41.25], [4.21, 12.85, 40.62], [1.52, 6.3, 40.62], [0.15, 1.73, 39.99], [2.84, 8.28, 39.99], [4.21, 3.69, 39.34], [1.52, 10.24, 39.34], [2.83, 12.22, 38.71], [0.14, 5.67, 38.71], [1.52, 1.1, 38.09], [4.21, 7.65, 38.09], [2.84, 3.06, 37.43], [0.15, 9.61, 37.43], [1.52, 5.04, 36.81], [4.21, 11.59, 36.81], [0.18, 0.46, 36.17], [2.87, 7.01, 36.17], [4.21, 2.42, 35.53], [1.52, 8.97, 35.53], [0.15, 4.4, 34.91], [2.84, 10.95, 34.91], [4.21, 6.37, 34.26], [1.52, 12.92, 34.26], [2.83, 1.8, 33.63], [0.14, 8.34, 33.63], [1.52, 3.77, 33.0], [4.21, 10.32, 33.0], [2.84, 5.74, 32.35], [0.15, 12.29, 32.35], [1.52, 7.71, 31.73], [4.21, 1.17, 31.73], [0.18, 3.13, 31.09], [2.87, 9.68, 31.09], [4.21, 5.1, 30.45], [1.52, 11.65, 30.45], [0.15, 7.07, 29.82], [2.84, 0.53, 29.82], [4.24, 9.07, 29.2], [1.54, 2.49, 29.2], [2.85, 4.43, 28.53], [0.14, 11.05, 28.54], [1.53, 6.38, 27.93], [4.14, 12.96, 27.82], [2.81, 8.4, 27.4], [0.12, 1.87, 27.3], [1.54, 10.4, 26.65], [4.22, 3.85, 26.58], [0.28, 5.72, 25.95], [2.95, 12.25, 25.7], [4.28, 7.75, 25.6], [1.82, 1.26, 25.76], [5.3, 9.87, 24.9], [3.08, 2.94, 24.56], [1.81, 5.01, 24.14], [3.1, 7.0, 23.7], [1.53, 8.73, 23.6]], "largest_force_eV_per_A": 0.028}, "notes_on_the_results": {"warnings": ["ZnGeAs₂'s bare levels, and so the dipole, are those of its partly filled plane, and may be far from a real surface's. So may the line-up, where the crystals hardly bond."]}, "run_times": ["structure search with the learned potential PET-MAD and D3 (248 atoms): 679 s on 16 vCPUs (AMD EPYC).", "r²SCAN+rVV10 potentials and edges of a bulk crystal in our DFT code, 2 runs (4 to 8 atoms): 3 to 7 s each on 16 vCPUs (AMD EPYC, Intel Xeon).", "HSE06 band edges of a bulk crystal in our DFT code, 2 runs (4 to 8 atoms): 4 to 28 s each on 16 vCPUs (AMD EPYC, Intel Xeon).", "r²SCAN+rVV10 relaxation of a slab in our DFT code, 3 runs (80 to 248 atoms): 88 to 1,638 s each on 16 vCPUs (AMD EPYC).", "r²SCAN+rVV10 single point of a slab in our DFT code, 3 runs (80 to 248 atoms): 70 to 307 s each on 16 vCPUs (AMD EPYC, Intel Xeon)."]}